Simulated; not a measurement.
{"series": "Thermal ALD on W(110) from WCl6", "what_changes": "the co-reactant", "about": "These values are gathered from the members' own records, and the series may have further members that aren't given here. A pair of members is compared in the methods that have both. The methods disagree on it if two put it in opposite orders, each by more than any stated margin, and it's otherwise too close to tell if one is within that margin. Signs are counted likewise. A percentage is null where the mean size is within the margin. Agreement between methods doesn't show that they're right.", "quantities": [{"quantity": "the lowest temperature at which the film grows, limited or not, in K", "methods_and_checks": ["Our own mean-field simulations of thermal ALD on one face of the film, every 25 °C from 50 to 650 °C, with rate constants from plane-wave DFT: rev-vdW-DF2's structures and vibrations, and each functional's single points. Doses are 10 Pa of the precursor for 2 s and 100 Pa of each co-reactant for 10 s. optB88-vdW is close kin to rev-vdW-DF2, and RPBE has no dispersion, which can give a molecule a false barrier to landing. The model has only the film's own surface and buries free carbon only where a quantity says so, so it can miss the decomposition that ends a real window. It assumes that by-products never return, so that an uphill cycle can run, that a dose of Si or B limits itself, and that just one layer of a compound film can react in a cycle, and mixes freely. It also assumes that H and a co-reactant's own species don't crowd the precursor's, though in DFT's layers they do. Many windows rest on that, so a note gives rev-vdW-DF2's value with shared crowding where it differs. Each cycle has its own list of steps, whose choice can change a carbon-bearing precursor's growth hundreds of times, and decide whether there is any. A full layer can jam, since a step's products need their whole size in it, which can give a false lack of growth. Growth can be very sensitive to those sizes: making one residue 7% smaller cut one cycle's a hundredfold, and giving fragments that differ only in H their own sizes, in place of one, moved some onsets by over 200 K, in several functionals alike. Growth counts as the film's where it's near its composition, the precursor doesn't go on depositing with its residues, and no one foreign solid stays favoured, with over one atom a nm² of its foreign elements on the face, through all the doses (in unlimited growth, the precursor's) of the last cycle, or of most of the last ones where they swing. One usually is after some dose, so a real film may be impure. Growth doesn't count as self-limited where a longer dose of the precursor, or of a co-reactant with Al or Zn, was found to raise the deposit steeply, to several layers. All four functionals put every checked deposition from a halide, a carbonyl or RuO4 too far uphill, by about half of its enthalpy's mean size, so a lack of growth, or etching, may be false even where they agree. This model missed our pass mark against published processes (70% of each outcome right, and temperatures within 50 K, better than guessing their median and 75% in order). So did an earlier version, whose cases guided its changes. It ran at its own doses, on flat faces, and is fitted to no case, but wasn't built blind to any. Growth counted, self-limited or not, at any temperature that the paper tried, unless one foreign solid stayed favoured. The figures are rev-vdW-DF2's. Its new cases are too few for a pass. Of 6 processes that grew the metal, it grew it in 3, but all of those are just old cases with one more dose. In 6 that grew an oxide or a nitride, it grew no metal, but nothing else either. For 7 precursors, its temperatures of decomposition were a mean 219 K from the published ones (42% of the absolute temperature; +162 K with its sign), or 120 K (23%; +40 K) if their carbon can become graphite, against 85 K for guessing their median. Many of the published ones are only upper bounds, and one is disputed. On the old cases, which are no test of the changes, it grew the metal in 19 of the 24 that did (RPBE in 4, and rev-vdW-DF2 in 2 if every adsorbate crowds every other), and wrongly in 3 of the 11 that didn't. It was off by 78 K (16%; +58 K) in 18 lowest reported temperatures of growth, against 47 K for guessing, and by 267 K (50%; +255 K) in 8 of decomposition, or 126 K (24%; +37 K) with graphite, against 86 K. Temperatures outside 50 to 650 °C count as those ends, and without graphite 9 of the 15 precursors didn't decompose below 650 °C. Most of the processes that grew the metal burn the ligands of Ru, Rh or Ir, and none confirms the model's growth from a chloride, or of a silicide or an aluminide. The model also missed our pass mark on published processes for Co, Cu, Ni, Pt, W and four nitrides, with no silicide or aluminide among them. They were listed beforehand, but the model was then changed after runs on closely related cycles, and a few weren't calculated. In rev-vdW-DF2 it grew the metal in 13 of 15 that did (7 if every adsorbate crowds every other, and 4 in RPBE), though two of those were only a Cu precursor's own decomposition. The count stayed at 13 until more of nitrogen's steps were added, which made it 14, but that came after these results had been seen, so the gain is no test. It grew the metal in just 2 of 12 more that had been set aside as poorer tests. It grew a conducting nitride in 2 of 10 that did, and only from 450 °C. Of 28 that gave an oxide, another nitride or nothing, it wrongly grew the conductor in 11 (4 with that crowding), and nothing in 14. With O₂ or O₃ as the only co-reactant, all 12 processes of Co, Cu, Ni and W really gave oxides, but it gave the metal in 7. It was off by a mean 122 K (23% of the absolute temperature; +89 K with its sign) in 11 lowest reported temperatures of growth, most of all on the nitrides, against 79 K for guessing their median. In 11 temperatures of decomposition, many only bounds and none on Cu or Ni, it was off by 264 K (51%; +264 K), or 135 K (26%; +84 K) with graphite, against 66 K. Those figures count as 650 °C the 2 that didn't grow below that, and the 7 that didn't decompose (1 with graphite)."], "members": [{"member": "(CH3)2NNH2", "note": "None up to 923 K in rev-vdW-DF2, r²SCAN+rVV10, optB88-vdW and RPBE. WCl5 leaves as fast as its vapour pressure in the model allows at 50 °C in optB88-vdW. That rate is an upper bound, and the pressure can be several powers of ten off, so any etching, onset or end of growth there is unsure. Up to 400 °C the film is etched as WCl5 in only some functionals (375 to 400 °C in RPBE), so that may be their error. Up to 400 °C the film is etched as WCl4 in only some functionals (350 °C in RPBE), so that may be their error."}, {"member": "(CH3)3CNH2", "note": "None up to 923 K in rev-vdW-DF2, r²SCAN+rVV10, optB88-vdW and RPBE. WCl5 leaves as fast as its vapour pressure in the model allows at 50 °C in optB88-vdW. That rate is an upper bound, and the pressure can be several powers of ten off, so any etching, onset or end of growth there is unsure. Up to 400 °C the film is etched as WCl4 in only some functionals (375 to 400 °C in RPBE), so that may be their error."}, {"member": "Al(CH3)3", "note": "None up to 923 K in rev-vdW-DF2, r²SCAN+rVV10, optB88-vdW and RPBE. WCl5 leaves as fast as its vapour pressure in the model allows at 50 °C in optB88-vdW. That rate is an upper bound, and the pressure can be several powers of ten off, so any etching, onset or end of growth there is unsure."}, {"member": "AlH3(N(CH3)3)", "note": "None up to 923 K in rev-vdW-DF2, r²SCAN+rVV10, optB88-vdW and RPBE. With shared crowding, 598 K. The cycles already deposit from 323 K in optB88-vdW (solid AlCl3) and 398 K in RPBE (solid WC), and only the favouring of that solid keeps this from counting. How much of it would form wasn't calculated. No calculated solid limits how fast AlHCl2 can leave, so that volatility is assumed. AlCl or AlCl3 or WCl5 leaves as fast as its vapour pressure in the model allows at 175 to 250 °C in rev-vdW-DF2; 275 to 400 °C in r²SCAN+rVV10; 50 to 75 and 150 to 225 °C in optB88-vdW. That rate is an upper bound, and the pressure can be several powers of ten off, so any etching, onset or end of growth there is unsure. At 175 °C in rev-vdW-DF2; 300 °C in r²SCAN+rVV10; 150 to 175 °C in optB88-vdW the cycles don't settle, but swing, and their mean is given. Such swings need the model's uniform layer, and may not be real."}, {"member": "B2H6", "note": "With shared crowding, 598 K. At 300 °C rev-vdW-DF2 favours solid WCl3 after WCl6, by 0.21 eV an atom; and B after B2H6, by 2.45 eV an atom. The model keeps such atoms on top, for another dose to remove, so a real film may be less pure, or that solid. WCl5 leaves as fast as its vapour pressure in the model allows at 50 to 100 °C in optB88-vdW. That rate is an upper bound, and the pressure can be several powers of ten off, so any etching, onset or end of growth there is unsure.", "rev-vdW-DF2": 473.0, "r²SCAN+rVV10": 573.0, "optB88-vdW": 473.0, "RPBE": 448.0}, {"member": "CH3CH(CH3)OH", "note": "None up to 923 K in rev-vdW-DF2, r²SCAN+rVV10, optB88-vdW and RPBE. WCl5 leaves as fast as its vapour pressure in the model allows at 50 °C in optB88-vdW. That rate is an upper bound, and the pressure can be several powers of ten off, so any etching, onset or end of growth there is unsure. Up to 400 °C the film is etched as WCl4 in only some functionals (375 to 400 °C in RPBE), so that may be their error."}, {"member": "CH3CH2I and then H2", "note": "None up to 923 K in rev-vdW-DF2, r²SCAN+rVV10 and optB88-vdW. With shared crowding, 673 K. The cycles already deposit from 648 K in rev-vdW-DF2 (solid WC), 698 K in r²SCAN+rVV10 (solid WC) and 648 K in optB88-vdW (solid WC), and only the favouring of that solid keeps this from counting. How much of it would form wasn't calculated. WCl5 leaves as fast as its vapour pressure in the model allows at 50 °C in optB88-vdW. That rate is an upper bound, and the pressure can be several powers of ten off, so any etching, onset or end of growth there is unsure. Up to 400 °C the film is etched as WCl5 in only some functionals (400 °C in RPBE), so that may be their error. Up to 400 °C the film is etched as WCl4 in only some functionals (375 °C in RPBE), so that may be their error.", "RPBE": 573.0}, {"member": "CH3CH2OH", "note": "None up to 923 K in rev-vdW-DF2, r²SCAN+rVV10, optB88-vdW and RPBE. WCl5 leaves as fast as its vapour pressure in the model allows at 50 °C in optB88-vdW. That rate is an upper bound, and the pressure can be several powers of ten off, so any etching, onset or end of growth there is unsure. Up to 400 °C the film is etched as WCl5 in only some functionals (400 °C in RPBE), so that may be their error."}, {"member": "CH3OH", "note": "None up to 923 K in rev-vdW-DF2, r²SCAN+rVV10, optB88-vdW and RPBE. The cycles already deposit from 898 K in rev-vdW-DF2 (solid WC) and 898 K in optB88-vdW (solid WC), and only the favouring of that solid keeps this from counting. How much of it would form wasn't calculated. WCl5 leaves as fast as its vapour pressure in the model allows at 50 °C in optB88-vdW. That rate is an upper bound, and the pressure can be several powers of ten off, so any etching, onset or end of growth there is unsure. Up to 400 °C the film is etched as WCl4 in only some functionals (400 °C in RPBE), so that may be their error."}, {"member": "H2", "note": "With shared crowding, 673 K. At 400 °C rev-vdW-DF2 favours solid WCl3 after WCl6, by 0.11 eV an atom. The model keeps such atoms on top, for another dose to remove, so a real film may be less pure, or that solid. Its outcome depends on steps whose tops weren't found. WCl5 leaves as fast as its vapour pressure in the model allows at 50 °C in optB88-vdW. That rate is an upper bound, and the pressure can be several powers of ten off, so any etching, onset or end of growth there is unsure.", "rev-vdW-DF2": 648.0, "r²SCAN+rVV10": 698.0, "optB88-vdW": 648.0, "RPBE": 573.0}, {"member": "H2O", "note": "None up to 923 K in rev-vdW-DF2, r²SCAN+rVV10, optB88-vdW and RPBE. WCl5 leaves as fast as its vapour pressure in the model allows at 50 °C in optB88-vdW. That rate is an upper bound, and the pressure can be several powers of ten off, so any etching, onset or end of growth there is unsure. At 400 °C in RPBE the cycles don't settle, but swing, and their mean is given. Such swings need the model's uniform layer, and may not be real. Up to 400 °C the film is etched as WO2Cl2 in only some functionals (350 to 400 °C in RPBE), so that may be their error. Near or below the simulated amounts of O*, DFT's layers rebuild the face or react, so their saturation is unsure, and a real face may go on reacting."}, {"member": "HCHO", "note": "None up to 923 K in rev-vdW-DF2, r²SCAN+rVV10, optB88-vdW and RPBE. WCl5 leaves as fast as its vapour pressure in the model allows at 50 °C in optB88-vdW. That rate is an upper bound, and the pressure can be several powers of ten off, so any etching, onset or end of growth there is unsure. Near or below the simulated amounts of O*, DFT's layers rebuild the face or react, so their saturation is unsure, and a real face may go on reacting."}, {"member": "HCOOH", "note": "None up to 923 K in rev-vdW-DF2, r²SCAN+rVV10, optB88-vdW and RPBE. WCl5 leaves as fast as its vapour pressure in the model allows at 50 °C in optB88-vdW. That rate is an upper bound, and the pressure can be several powers of ten off, so any etching, onset or end of growth there is unsure. Up to 400 °C the film is etched as WO2Cl2 in only some functionals (350 °C in RPBE), so that may be their error. Near or below the simulated amounts of O*, DFT's layers rebuild the face or react, so their saturation is unsure, and a real face may go on reacting."}, {"member": "HI and then H2", "note": "With shared crowding, 623 K. At 350 °C rev-vdW-DF2 favours solid WCl3 after WCl6, by 0.16 eV an atom. The model keeps such atoms on top, for another dose to remove, so a real film may be less pure, or that solid. WCl5 leaves as fast as its vapour pressure in the model allows at 50 to 75 °C in optB88-vdW. That rate is an upper bound, and the pressure can be several powers of ten off, so any etching, onset or end of growth there is unsure.", "rev-vdW-DF2": 548.0, "r²SCAN+rVV10": 573.0, "optB88-vdW": 548.0, "RPBE": 548.0}, {"member": "N2H4", "note": "None up to 923 K in RPBE. With shared crowding, 748 K. At 450 °C rev-vdW-DF2 favours solid WCl3 after WCl6, by 0.06 eV an atom; and W2N after N2H4, by 0.03 eV an atom. The model keeps such atoms on top, for another dose to remove, so a real film may be less pure, or that solid. WCl5 leaves as fast as its vapour pressure in the model allows at 50 °C in optB88-vdW. That rate is an upper bound, and the pressure can be several powers of ten off, so any etching, onset or end of growth there is unsure. Up to 400 °C the film is etched as WCl4 in only some functionals (375 to 400 °C in RPBE), so that may be their error. Near or below the simulated amounts of NH* and N*, DFT's layers rebuild the face or react, so their saturation is unsure, and a real face may go on reacting.", "rev-vdW-DF2": 723.0, "r²SCAN+rVV10": 773.0, "optB88-vdW": 798.0}, {"member": "NH3", "note": "None up to 923 K in RPBE. At 475 °C rev-vdW-DF2 favours solid WCl3 after WCl6, by 0.05 eV an atom. The model keeps such atoms on top, for another dose to remove, so a real film may be less pure, or that solid. WCl5 leaves as fast as its vapour pressure in the model allows at 50 °C in optB88-vdW. That rate is an upper bound, and the pressure can be several powers of ten off, so any etching, onset or end of growth there is unsure. Up to 400 °C the film is etched as WCl4 in only some functionals (375 to 400 °C in RPBE), so that may be their error. Near or below the simulated amounts of NH* and N*, DFT's layers rebuild the face or react, so their saturation is unsure, and a real face may go on reacting.", "rev-vdW-DF2": 748.0, "r²SCAN+rVV10": 773.0, "optB88-vdW": 823.0}, {"member": "NH3 and then H2", "note": "With shared crowding, 673 K. At 400 °C rev-vdW-DF2 favours solid WCl3 after WCl6, by 0.11 eV an atom. The model keeps such atoms on top, for another dose to remove, so a real film may be less pure, or that solid. Its outcome depends on steps whose tops weren't found. WCl5 leaves as fast as its vapour pressure in the model allows at 50 °C in optB88-vdW. That rate is an upper bound, and the pressure can be several powers of ten off, so any etching, onset or end of growth there is unsure. Near or below the simulated amounts of NH* and N*, DFT's layers rebuild the face or react, so their saturation is unsure, and a real face may go on reacting.", "rev-vdW-DF2": 648.0, "r²SCAN+rVV10": 698.0, "optB88-vdW": 648.0, "RPBE": 573.0}, {"member": "O2", "note": "None up to 923 K in rev-vdW-DF2, r²SCAN+rVV10, optB88-vdW and RPBE. WCl5 leaves as fast as its vapour pressure in the model allows at 50 °C in optB88-vdW. That rate is an upper bound, and the pressure can be several powers of ten off, so any etching, onset or end of growth there is unsure. Near or below the simulated amounts of O*, DFT's layers rebuild the face or react, so their saturation is unsure, and a real face may go on reacting."}, {"member": "O2 and then CH3OH", "note": "None up to 923 K in rev-vdW-DF2, r²SCAN+rVV10, optB88-vdW and RPBE. WCl5 leaves as fast as its vapour pressure in the model allows at 50 °C in optB88-vdW. That rate is an upper bound, and the pressure can be several powers of ten off, so any etching, onset or end of growth there is unsure. Near or below the simulated amounts of O*, DFT's layers rebuild the face or react, so their saturation is unsure, and a real face may go on reacting."}, {"member": "O2 and then H2", "note": "None up to 923 K in rev-vdW-DF2, r²SCAN+rVV10, optB88-vdW and RPBE. WCl5 leaves as fast as its vapour pressure in the model allows at 50 °C in optB88-vdW. That rate is an upper bound, and the pressure can be several powers of ten off, so any etching, onset or end of growth there is unsure. Near or below the simulated amounts of O*, DFT's layers rebuild the face or react, so their saturation is unsure, and a real face may go on reacting."}, {"member": "O2 and then NH3", "note": "None up to 923 K in rev-vdW-DF2, r²SCAN+rVV10, optB88-vdW and RPBE. WCl5 leaves as fast as its vapour pressure in the model allows at 50 °C in optB88-vdW. That rate is an upper bound, and the pressure can be several powers of ten off, so any etching, onset or end of growth there is unsure. Near or below the simulated amounts of NH*, N* and O*, DFT's layers rebuild the face or react, so their saturation is unsure, and a real face may go on reacting."}, {"member": "Si2H6", "note": "With shared crowding, 698 K. At 350 °C rev-vdW-DF2 favours solid WCl3 after WCl6, by 0.16 eV an atom; and WSi2 after Si2H6, by 0.55 eV an atom. The model keeps such atoms on top, for another dose to remove, so a real film may be less pure, or that solid. WCl4 or WCl5 leaves as fast as its vapour pressure in the model allows at 125 °C in rev-vdW-DF2; 50 to 100 °C in optB88-vdW. That rate is an upper bound, and the pressure can be several powers of ten off, so any etching, onset or end of growth there is unsure.", "rev-vdW-DF2": 573.0, "r²SCAN+rVV10": 698.0, "optB88-vdW": 548.0, "RPBE": 548.0}, {"member": "SiH(CH3)3", "note": "None up to 923 K in rev-vdW-DF2, r²SCAN+rVV10, optB88-vdW and RPBE. WCl5 leaves as fast as its vapour pressure in the model allows at 50 °C in optB88-vdW. That rate is an upper bound, and the pressure can be several powers of ten off, so any etching, onset or end of growth there is unsure."}, {"member": "SiH4", "note": "With shared crowding, 748 K. At 350 °C rev-vdW-DF2 favours solid WCl3 after WCl6, by 0.16 eV an atom; and WSi2 after SiH4, by 0.71 eV an atom. The model keeps such atoms on top, for another dose to remove, so a real film may be less pure, or that solid. WCl4 or WCl5 leaves as fast as its vapour pressure in the model allows at 125 °C in rev-vdW-DF2; 50 to 100 °C in optB88-vdW. That rate is an upper bound, and the pressure can be several powers of ten off, so any etching, onset or end of growth there is unsure.", "rev-vdW-DF2": 573.0, "r²SCAN+rVV10": 698.0, "optB88-vdW": 548.0, "RPBE": 548.0}, {"member": "Zn(C2H5)2", "note": "None up to 923 K in rev-vdW-DF2, r²SCAN+rVV10, optB88-vdW and RPBE. WCl5 or Zn or ZnCl2 leaves as fast as its vapour pressure in the model allows at 50 °C in rev-vdW-DF2; 200 °C in r²SCAN+rVV10; 50 °C in optB88-vdW. That rate is an upper bound, and the pressure can be several powers of ten off, so any etching, onset or end of growth there is unsure."}, {"member": "chd", "note": "None up to 923 K in rev-vdW-DF2, r²SCAN+rVV10, optB88-vdW and RPBE. WCl5 leaves as fast as its vapour pressure in the model allows at 50 °C in optB88-vdW. That rate is an upper bound, and the pressure can be several powers of ten off, so any etching, onset or end of growth there is unsure. Up to 400 °C the film is etched as WCl4 in only some functionals (375 to 400 °C in RPBE), so that may be their error."}], "agreement": {"margin": 25.0, "all methods but RPBE": {"on_each_member's_sign": {"agree": 8, "disagree": 0}, "on_each_pair's_order": {"agree": 18, "disagree": 0, "too_close_to_tell": 10}}, "all methods": {"on_each_member's_sign": {"agree": 8, "disagree": 0}, "on_each_pair's_order": {"agree": 16, "disagree": 0, "too_close_to_tell": 12}}, "r²SCAN+rVV10 against rev-vdW-DF2": {"on_each_member's_sign": {"agree": 8, "disagree": 0}, "on_each_pair's_order": {"agree": 18, "disagree": 0, "too_close_to_tell": 10}, "mean_difference": 68.8, "mean_absolute_difference_as_percent_of_the_mean_size": 11.1, "mean_absolute_difference_in_changes_between_members_as_percent_of_their_mean_size": 43.5}, "optB88-vdW against rev-vdW-DF2": {"on_each_member's_sign": {"agree": 8, "disagree": 0}, "on_each_pair's_order": {"agree": 23, "disagree": 0, "too_close_to_tell": 5}, "mean_difference": 12.5, "mean_absolute_difference_as_percent_of_the_mean_size": 4.1, "mean_absolute_difference_in_changes_between_members_as_percent_of_their_mean_size": 38.7}, "RPBE against rev-vdW-DF2": {"on_each_member's_sign": {"agree": 6, "disagree": 0}, "on_each_pair's_order": {"agree": 5, "disagree": 0, "too_close_to_tell": 10}, "mean_difference": -37.5, "mean_absolute_difference_as_percent_of_the_mean_size": 6.5, "mean_absolute_difference_in_changes_between_members_as_percent_of_their_mean_size": 44.7}}}, {"quantity": "the width of the film's window of self-limited growth up to 400 °C, in K (25 for each temperature in it)", "methods_and_checks": ["Our own mean-field simulations of thermal ALD on one face of the film, every 25 °C from 50 to 650 °C, with rate constants from plane-wave DFT: rev-vdW-DF2's structures and vibrations, and each functional's single points. Doses are 10 Pa of the precursor for 2 s and 100 Pa of each co-reactant for 10 s. optB88-vdW is close kin to rev-vdW-DF2, and RPBE has no dispersion, which can give a molecule a false barrier to landing. The model has only the film's own surface and buries free carbon only where a quantity says so, so it can miss the decomposition that ends a real window. It assumes that by-products never return, so that an uphill cycle can run, that a dose of Si or B limits itself, and that just one layer of a compound film can react in a cycle, and mixes freely. It also assumes that H and a co-reactant's own species don't crowd the precursor's, though in DFT's layers they do. Many windows rest on that, so a note gives rev-vdW-DF2's value with shared crowding where it differs. Each cycle has its own list of steps, whose choice can change a carbon-bearing precursor's growth hundreds of times, and decide whether there is any. A full layer can jam, since a step's products need their whole size in it, which can give a false lack of growth. Growth can be very sensitive to those sizes: making one residue 7% smaller cut one cycle's a hundredfold, and giving fragments that differ only in H their own sizes, in place of one, moved some onsets by over 200 K, in several functionals alike. Growth counts as the film's where it's near its composition, the precursor doesn't go on depositing with its residues, and no one foreign solid stays favoured, with over one atom a nm² of its foreign elements on the face, through all the doses (in unlimited growth, the precursor's) of the last cycle, or of most of the last ones where they swing. One usually is after some dose, so a real film may be impure. Growth doesn't count as self-limited where a longer dose of the precursor, or of a co-reactant with Al or Zn, was found to raise the deposit steeply, to several layers. All four functionals put every checked deposition from a halide, a carbonyl or RuO4 too far uphill, by about half of its enthalpy's mean size, so a lack of growth, or etching, may be false even where they agree. This model missed our pass mark against published processes (70% of each outcome right, and temperatures within 50 K, better than guessing their median and 75% in order). So did an earlier version, whose cases guided its changes. It ran at its own doses, on flat faces, and is fitted to no case, but wasn't built blind to any. Growth counted, self-limited or not, at any temperature that the paper tried, unless one foreign solid stayed favoured. The figures are rev-vdW-DF2's. Its new cases are too few for a pass. Of 6 processes that grew the metal, it grew it in 3, but all of those are just old cases with one more dose. In 6 that grew an oxide or a nitride, it grew no metal, but nothing else either. For 7 precursors, its temperatures of decomposition were a mean 219 K from the published ones (42% of the absolute temperature; +162 K with its sign), or 120 K (23%; +40 K) if their carbon can become graphite, against 85 K for guessing their median. Many of the published ones are only upper bounds, and one is disputed. On the old cases, which are no test of the changes, it grew the metal in 19 of the 24 that did (RPBE in 4, and rev-vdW-DF2 in 2 if every adsorbate crowds every other), and wrongly in 3 of the 11 that didn't. It was off by 78 K (16%; +58 K) in 18 lowest reported temperatures of growth, against 47 K for guessing, and by 267 K (50%; +255 K) in 8 of decomposition, or 126 K (24%; +37 K) with graphite, against 86 K. Temperatures outside 50 to 650 °C count as those ends, and without graphite 9 of the 15 precursors didn't decompose below 650 °C. Most of the processes that grew the metal burn the ligands of Ru, Rh or Ir, and none confirms the model's growth from a chloride, or of a silicide or an aluminide. The model also missed our pass mark on published processes for Co, Cu, Ni, Pt, W and four nitrides, with no silicide or aluminide among them. They were listed beforehand, but the model was then changed after runs on closely related cycles, and a few weren't calculated. In rev-vdW-DF2 it grew the metal in 13 of 15 that did (7 if every adsorbate crowds every other, and 4 in RPBE), though two of those were only a Cu precursor's own decomposition. The count stayed at 13 until more of nitrogen's steps were added, which made it 14, but that came after these results had been seen, so the gain is no test. It grew the metal in just 2 of 12 more that had been set aside as poorer tests. It grew a conducting nitride in 2 of 10 that did, and only from 450 °C. Of 28 that gave an oxide, another nitride or nothing, it wrongly grew the conductor in 11 (4 with that crowding), and nothing in 14. With O₂ or O₃ as the only co-reactant, all 12 processes of Co, Cu, Ni and W really gave oxides, but it gave the metal in 7. It was off by a mean 122 K (23% of the absolute temperature; +89 K with its sign) in 11 lowest reported temperatures of growth, most of all on the nitrides, against 79 K for guessing their median. In 11 temperatures of decomposition, many only bounds and none on Cu or Ni, it was off by 264 K (51%; +264 K), or 135 K (26%; +84 K) with graphite, against 66 K. Those figures count as 650 °C the 2 that didn't grow below that, and the 7 that didn't decompose (1 with graphite)."], "members": [{"member": "(CH3)2NNH2", "note": "WCl5 leaves as fast as its vapour pressure in the model allows at 50 °C in optB88-vdW. That rate is an upper bound, and the pressure can be several powers of ten off, so any etching, onset or end of growth there is unsure. Up to 400 °C the film is etched as WCl5 in only some functionals (375 to 400 °C in RPBE), so that may be their error. Up to 400 °C the film is etched as WCl4 in only some functionals (350 °C in RPBE), so that may be their error.", "rev-vdW-DF2": 0.0, "r²SCAN+rVV10": 0.0, "optB88-vdW": 0.0, "RPBE": 0.0}, {"member": "(CH3)3CNH2", "note": "WCl5 leaves as fast as its vapour pressure in the model allows at 50 °C in optB88-vdW. That rate is an upper bound, and the pressure can be several powers of ten off, so any etching, onset or end of growth there is unsure. Up to 400 °C the film is etched as WCl4 in only some functionals (375 to 400 °C in RPBE), so that may be their error.", "rev-vdW-DF2": 0.0, "r²SCAN+rVV10": 0.0, "optB88-vdW": 0.0, "RPBE": 0.0}, {"member": "Al(CH3)3", "note": "WCl5 leaves as fast as its vapour pressure in the model allows at 50 °C in optB88-vdW. That rate is an upper bound, and the pressure can be several powers of ten off, so any etching, onset or end of growth there is unsure.", "rev-vdW-DF2": 0.0, "r²SCAN+rVV10": 0.0, "optB88-vdW": 0.0, "RPBE": 0.0}, {"member": "AlH3(N(CH3)3)", "note": "With shared crowding, 100 K. No calculated solid limits how fast AlHCl2 can leave, so that volatility is assumed. AlCl or AlCl3 or WCl5 leaves as fast as its vapour pressure in the model allows at 175 to 250 °C in rev-vdW-DF2; 275 to 400 °C in r²SCAN+rVV10; 50 to 75 and 150 to 225 °C in optB88-vdW. That rate is an upper bound, and the pressure can be several powers of ten off, so any etching, onset or end of growth there is unsure. At 175 °C in rev-vdW-DF2; 300 °C in r²SCAN+rVV10; 150 to 175 °C in optB88-vdW the cycles don't settle, but swing, and their mean is given. Such swings need the model's uniform layer, and may not be real.", "rev-vdW-DF2": 0.0, "r²SCAN+rVV10": 0.0, "optB88-vdW": 0.0, "RPBE": 0.0}, {"member": "B2H6", "note": "With shared crowding, 75 K. At 300 °C rev-vdW-DF2 favours solid WCl3 after WCl6, by 0.21 eV an atom; and B after B2H6, by 2.45 eV an atom. The model keeps such atoms on top, for another dose to remove, so a real film may be less pure, or that solid. WCl5 leaves as fast as its vapour pressure in the model allows at 50 to 100 °C in optB88-vdW. That rate is an upper bound, and the pressure can be several powers of ten off, so any etching, onset or end of growth there is unsure.", "rev-vdW-DF2": 225.0, "r²SCAN+rVV10": 125.0, "optB88-vdW": 225.0, "RPBE": 250.0}, {"member": "CH3CH(CH3)OH", "note": "WCl5 leaves as fast as its vapour pressure in the model allows at 50 °C in optB88-vdW. That rate is an upper bound, and the pressure can be several powers of ten off, so any etching, onset or end of growth there is unsure. Up to 400 °C the film is etched as WCl4 in only some functionals (375 to 400 °C in RPBE), so that may be their error.", "rev-vdW-DF2": 0.0, "r²SCAN+rVV10": 0.0, "optB88-vdW": 0.0, "RPBE": 0.0}, {"member": "CH3CH2I and then H2", "note": "With shared crowding, 25 K. WCl5 leaves as fast as its vapour pressure in the model allows at 50 °C in optB88-vdW. That rate is an upper bound, and the pressure can be several powers of ten off, so any etching, onset or end of growth there is unsure. Up to 400 °C the film is etched as WCl5 in only some functionals (400 °C in RPBE), so that may be their error. Up to 400 °C the film is etched as WCl4 in only some functionals (375 °C in RPBE), so that may be their error.", "rev-vdW-DF2": 0.0, "r²SCAN+rVV10": 0.0, "optB88-vdW": 0.0, "RPBE": 75.0}, {"member": "CH3CH2OH", "note": "WCl5 leaves as fast as its vapour pressure in the model allows at 50 °C in optB88-vdW. That rate is an upper bound, and the pressure can be several powers of ten off, so any etching, onset or end of growth there is unsure. Up to 400 °C the film is etched as WCl5 in only some functionals (400 °C in RPBE), so that may be their error.", "rev-vdW-DF2": 0.0, "r²SCAN+rVV10": 0.0, "optB88-vdW": 0.0, "RPBE": 0.0}, {"member": "CH3OH", "note": "WCl5 leaves as fast as its vapour pressure in the model allows at 50 °C in optB88-vdW. That rate is an upper bound, and the pressure can be several powers of ten off, so any etching, onset or end of growth there is unsure. Up to 400 °C the film is etched as WCl4 in only some functionals (400 °C in RPBE), so that may be their error.", "rev-vdW-DF2": 0.0, "r²SCAN+rVV10": 0.0, "optB88-vdW": 0.0, "RPBE": 0.0}, {"member": "H2", "note": "With shared crowding, 25 K. At 400 °C rev-vdW-DF2 favours solid WCl3 after WCl6, by 0.11 eV an atom. The model keeps such atoms on top, for another dose to remove, so a real film may be less pure, or that solid. Its outcome depends on steps whose tops weren't found. WCl5 leaves as fast as its vapour pressure in the model allows at 50 °C in optB88-vdW. That rate is an upper bound, and the pressure can be several powers of ten off, so any etching, onset or end of growth there is unsure.", "rev-vdW-DF2": 50.0, "r²SCAN+rVV10": 0.0, "optB88-vdW": 50.0, "RPBE": 125.0}, {"member": "H2O", "note": "WCl5 leaves as fast as its vapour pressure in the model allows at 50 °C in optB88-vdW. That rate is an upper bound, and the pressure can be several powers of ten off, so any etching, onset or end of growth there is unsure. At 400 °C in RPBE the cycles don't settle, but swing, and their mean is given. Such swings need the model's uniform layer, and may not be real. Up to 400 °C the film is etched as WO2Cl2 in only some functionals (350 to 400 °C in RPBE), so that may be their error. Near or below the simulated amounts of O*, DFT's layers rebuild the face or react, so their saturation is unsure, and a real face may go on reacting.", "rev-vdW-DF2": 0.0, "r²SCAN+rVV10": 0.0, "optB88-vdW": 0.0, "RPBE": 0.0}, {"member": "HCHO", "note": "WCl5 leaves as fast as its vapour pressure in the model allows at 50 °C in optB88-vdW. That rate is an upper bound, and the pressure can be several powers of ten off, so any etching, onset or end of growth there is unsure. Near or below the simulated amounts of O*, DFT's layers rebuild the face or react, so their saturation is unsure, and a real face may go on reacting.", "rev-vdW-DF2": 0.0, "r²SCAN+rVV10": 0.0, "optB88-vdW": 0.0, "RPBE": 0.0}, {"member": "HCOOH", "note": "WCl5 leaves as fast as its vapour pressure in the model allows at 50 °C in optB88-vdW. That rate is an upper bound, and the pressure can be several powers of ten off, so any etching, onset or end of growth there is unsure. Up to 400 °C the film is etched as WO2Cl2 in only some functionals (350 °C in RPBE), so that may be their error. Near or below the simulated amounts of O*, DFT's layers rebuild the face or react, so their saturation is unsure, and a real face may go on reacting.", "rev-vdW-DF2": 0.0, "r²SCAN+rVV10": 0.0, "optB88-vdW": 0.0, "RPBE": 0.0}, {"member": "HI and then H2", "note": "With shared crowding, 75 K. At 350 °C rev-vdW-DF2 favours solid WCl3 after WCl6, by 0.16 eV an atom. The model keeps such atoms on top, for another dose to remove, so a real film may be less pure, or that solid. WCl5 leaves as fast as its vapour pressure in the model allows at 50 to 75 °C in optB88-vdW. That rate is an upper bound, and the pressure can be several powers of ten off, so any etching, onset or end of growth there is unsure.", "rev-vdW-DF2": 150.0, "r²SCAN+rVV10": 125.0, "optB88-vdW": 150.0, "RPBE": 150.0}, {"member": "N2H4", "note": "WCl5 leaves as fast as its vapour pressure in the model allows at 50 °C in optB88-vdW. That rate is an upper bound, and the pressure can be several powers of ten off, so any etching, onset or end of growth there is unsure. Up to 400 °C the film is etched as WCl4 in only some functionals (375 to 400 °C in RPBE), so that may be their error. Near or below the simulated amounts of NH* and N*, DFT's layers rebuild the face or react, so their saturation is unsure, and a real face may go on reacting.", "rev-vdW-DF2": 0.0, "r²SCAN+rVV10": 0.0, "optB88-vdW": 0.0, "RPBE": 0.0}, {"member": "NH3", "note": "WCl5 leaves as fast as its vapour pressure in the model allows at 50 °C in optB88-vdW. That rate is an upper bound, and the pressure can be several powers of ten off, so any etching, onset or end of growth there is unsure. Up to 400 °C the film is etched as WCl4 in only some functionals (375 to 400 °C in RPBE), so that may be their error. Near or below the simulated amounts of NH* and N*, DFT's layers rebuild the face or react, so their saturation is unsure, and a real face may go on reacting.", "rev-vdW-DF2": 0.0, "r²SCAN+rVV10": 0.0, "optB88-vdW": 0.0, "RPBE": 0.0}, {"member": "NH3 and then H2", "note": "With shared crowding, 25 K. At 400 °C rev-vdW-DF2 favours solid WCl3 after WCl6, by 0.11 eV an atom. The model keeps such atoms on top, for another dose to remove, so a real film may be less pure, or that solid. Its outcome depends on steps whose tops weren't found. WCl5 leaves as fast as its vapour pressure in the model allows at 50 °C in optB88-vdW. That rate is an upper bound, and the pressure can be several powers of ten off, so any etching, onset or end of growth there is unsure. Near or below the simulated amounts of NH* and N*, DFT's layers rebuild the face or react, so their saturation is unsure, and a real face may go on reacting.", "rev-vdW-DF2": 50.0, "r²SCAN+rVV10": 0.0, "optB88-vdW": 50.0, "RPBE": 100.0}, {"member": "O2", "note": "WCl5 leaves as fast as its vapour pressure in the model allows at 50 °C in optB88-vdW. That rate is an upper bound, and the pressure can be several powers of ten off, so any etching, onset or end of growth there is unsure. Near or below the simulated amounts of O*, DFT's layers rebuild the face or react, so their saturation is unsure, and a real face may go on reacting.", "rev-vdW-DF2": 0.0, "r²SCAN+rVV10": 0.0, "optB88-vdW": 0.0, "RPBE": 0.0}, {"member": "O2 and then CH3OH", "note": "WCl5 leaves as fast as its vapour pressure in the model allows at 50 °C in optB88-vdW. That rate is an upper bound, and the pressure can be several powers of ten off, so any etching, onset or end of growth there is unsure. Near or below the simulated amounts of O*, DFT's layers rebuild the face or react, so their saturation is unsure, and a real face may go on reacting.", "rev-vdW-DF2": 0.0, "r²SCAN+rVV10": 0.0, "optB88-vdW": 0.0, "RPBE": 0.0}, {"member": "O2 and then H2", "note": "WCl5 leaves as fast as its vapour pressure in the model allows at 50 °C in optB88-vdW. That rate is an upper bound, and the pressure can be several powers of ten off, so any etching, onset or end of growth there is unsure. Near or below the simulated amounts of O*, DFT's layers rebuild the face or react, so their saturation is unsure, and a real face may go on reacting.", "rev-vdW-DF2": 0.0, "r²SCAN+rVV10": 0.0, "optB88-vdW": 0.0, "RPBE": 0.0}, {"member": "O2 and then NH3", "note": "WCl5 leaves as fast as its vapour pressure in the model allows at 50 °C in optB88-vdW. That rate is an upper bound, and the pressure can be several powers of ten off, so any etching, onset or end of growth there is unsure. Near or below the simulated amounts of NH*, N* and O*, DFT's layers rebuild the face or react, so their saturation is unsure, and a real face may go on reacting.", "rev-vdW-DF2": 0.0, "r²SCAN+rVV10": 0.0, "optB88-vdW": 0.0, "RPBE": 0.0}, {"member": "Si2H6", "note": "With shared crowding, 0 K. At 350 °C rev-vdW-DF2 favours solid WCl3 after WCl6, by 0.16 eV an atom; and WSi2 after Si2H6, by 0.55 eV an atom. The model keeps such atoms on top, for another dose to remove, so a real film may be less pure, or that solid. WCl4 or WCl5 leaves as fast as its vapour pressure in the model allows at 125 °C in rev-vdW-DF2; 50 to 100 °C in optB88-vdW. That rate is an upper bound, and the pressure can be several powers of ten off, so any etching, onset or end of growth there is unsure.", "rev-vdW-DF2": 125.0, "r²SCAN+rVV10": 0.0, "optB88-vdW": 150.0, "RPBE": 150.0}, {"member": "SiH(CH3)3", "note": "WCl5 leaves as fast as its vapour pressure in the model allows at 50 °C in optB88-vdW. That rate is an upper bound, and the pressure can be several powers of ten off, so any etching, onset or end of growth there is unsure.", "rev-vdW-DF2": 0.0, "r²SCAN+rVV10": 0.0, "optB88-vdW": 0.0, "RPBE": 0.0}, {"member": "SiH4", "note": "With shared crowding, 0 K. At 350 °C rev-vdW-DF2 favours solid WCl3 after WCl6, by 0.16 eV an atom; and WSi2 after SiH4, by 0.71 eV an atom. The model keeps such atoms on top, for another dose to remove, so a real film may be less pure, or that solid. WCl4 or WCl5 leaves as fast as its vapour pressure in the model allows at 125 °C in rev-vdW-DF2; 50 to 100 °C in optB88-vdW. That rate is an upper bound, and the pressure can be several powers of ten off, so any etching, onset or end of growth there is unsure.", "rev-vdW-DF2": 125.0, "r²SCAN+rVV10": 0.0, "optB88-vdW": 150.0, "RPBE": 150.0}, {"member": "Zn(C2H5)2", "note": "WCl5 or Zn or ZnCl2 leaves as fast as its vapour pressure in the model allows at 50 °C in rev-vdW-DF2; 200 °C in r²SCAN+rVV10; 50 °C in optB88-vdW. That rate is an upper bound, and the pressure can be several powers of ten off, so any etching, onset or end of growth there is unsure.", "rev-vdW-DF2": 0.0, "r²SCAN+rVV10": 0.0, "optB88-vdW": 0.0, "RPBE": 0.0}, {"member": "chd", "note": "WCl5 leaves as fast as its vapour pressure in the model allows at 50 °C in optB88-vdW. That rate is an upper bound, and the pressure can be several powers of ten off, so any etching, onset or end of growth there is unsure. Up to 400 °C the film is etched as WCl4 in only some functionals (375 to 400 °C in RPBE), so that may be their error.", "rev-vdW-DF2": 0.0, "r²SCAN+rVV10": 0.0, "optB88-vdW": 0.0, "RPBE": 0.0}], "agreement": {"margin": 25.0, "all methods but RPBE": {"on_each_member's_sign": {"agree": 2, "disagree": 0, "too_close_to_tell": 24}, "on_each_pair's_order": {"agree": 46, "disagree": 0, "too_close_to_tell": 279}}, "all methods": {"on_each_member's_sign": {"agree": 2, "disagree": 0, "too_close_to_tell": 24}, "on_each_pair's_order": {"agree": 45, "disagree": 0, "too_close_to_tell": 280}}, "r²SCAN+rVV10 against rev-vdW-DF2": {"on_each_member's_sign": {"agree": 2, "disagree": 0, "too_close_to_tell": 24}, "on_each_pair's_order": {"agree": 46, "disagree": 0, "too_close_to_tell": 279}, "mean_difference": -18.3, "mean_absolute_difference_as_percent_of_the_mean_size": 65.5, "mean_absolute_difference_in_changes_between_members_as_percent_of_their_mean_size": 65.6}, "optB88-vdW against rev-vdW-DF2": {"on_each_member's_sign": {"agree": 6, "disagree": 0, "too_close_to_tell": 20}, "on_each_pair's_order": {"agree": 131, "disagree": 0, "too_close_to_tell": 194}, "mean_difference": 1.92, "mean_absolute_difference_as_percent_of_the_mean_size": 6.9, "mean_absolute_difference_in_changes_between_members_as_percent_of_their_mean_size": 7.7}, "RPBE against rev-vdW-DF2": {"on_each_member's_sign": {"agree": 6, "disagree": 0, "too_close_to_tell": 20}, "on_each_pair's_order": {"agree": 127, "disagree": 0, "too_close_to_tell": 198}, "mean_difference": 10.6, "mean_absolute_difference_as_percent_of_the_mean_size": 37.9, "mean_absolute_difference_in_changes_between_members_as_percent_of_their_mean_size": 37.8}}}]}